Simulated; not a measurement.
{"series": "Adsorption of the hydrides of Ge, As, Se and Br on amorphous Si₃N₄ with 4.3 NH₂ and 4.3 NH per nm²", "what_changes": "the element", "about": "These values are gathered from the members' own records, and the series may have further members that aren't given here. A pair of members is compared in the methods that have both. The methods disagree on it if two put it in opposite orders, each by more than any stated margin, and it's otherwise too close to tell if one is within that margin. Signs are counted likewise. A percentage is null where the mean size is within the margin. Agreement between methods doesn't show that they're right.", "quantities": [{"quantity": "adsorption energy, in eV", "methods_and_checks": ["Plane-wave PAW DFT, with one adsorbate in a periodic slab's cell. A learned potential proposed the poses, r²SCAN+rVV10 relaxed the best, and the other functionals took its lowest structure, which they relaxed again on metals and left as it was elsewhere, so another form may be lower in them. Each value is for the lowest structure found in which the adsorbate stays whole, counted from the clean slab and the free adsorbate, and is negative for binding. A member that reacted in every start, or in effect in its lowest structure, is missing. Reactions weren't searched for and no barrier was calculated, so a member with no remark on a lower product may be only metastable too. Members can also differ in their cell, as each one's coverage shows, and unlike surfaces in their slab's thickness and in how fully they're ended."], "members": [{"member": "GeH4", "note": "0.9 per nm²; no bond to the surface; counted from a metastable form of the clean slab; its class is unchecked against measurements", "r²SCAN+rVV10": -0.33, "rev-vdW-DF2": -0.3, "RPBE-D3": -0.36, "HSE06-D3": -0.45, "ωB97M-V": -0.39}, {"member": "AsH3", "note": "0.9 per nm²; no bond to the surface; counted from a metastable form of the clean slab; its class is unchecked against measurements", "r²SCAN+rVV10": -0.36, "rev-vdW-DF2": -0.33, "RPBE-D3": -0.38, "HSE06-D3": -0.49, "ωB97M-V": -0.39}, {"member": "HBr", "note": "0.9 per nm²; no bond to the surface; counted from a metastable form of the clean slab; the search also met a lower product of a reaction, at -1.56 eV in r²SCAN+rVV10; its class is unchecked against measurements", "r²SCAN+rVV10": -0.33, "rev-vdW-DF2": -0.31, "RPBE-D3": -0.35, "HSE06-D3": -0.4, "ωB97M-V": -0.33}], "agreement": {"margin": 0.05, "all methods": {"on_each_member's_sign": {"agree": 3, "disagree": 0}, "on_each_pair's_order": {"agree": 0, "disagree": 0, "too_close_to_tell": 3}}, "rev-vdW-DF2 against r²SCAN+rVV10": {"on_each_member's_sign": {"agree": 3, "disagree": 0}, "on_each_pair's_order": {"agree": 0, "disagree": 0, "too_close_to_tell": 3}, "mean_difference": 0.0267, "mean_absolute_difference_as_percent_of_the_mean_size": 7.8, "mean_absolute_difference_in_changes_between_members_as_percent_of_their_mean_size": null}, "RPBE-D3 against r²SCAN+rVV10": {"on_each_member's_sign": {"agree": 3, "disagree": 0}, "on_each_pair's_order": {"agree": 0, "disagree": 0, "too_close_to_tell": 3}, "mean_difference": -0.0233, "mean_absolute_difference_as_percent_of_the_mean_size": 6.9, "mean_absolute_difference_in_changes_between_members_as_percent_of_their_mean_size": null}, "HSE06-D3 against r²SCAN+rVV10": {"on_each_member's_sign": {"agree": 3, "disagree": 0}, "on_each_pair's_order": {"agree": 0, "disagree": 0, "too_close_to_tell": 3}, "mean_difference": -0.107, "mean_absolute_difference_as_percent_of_the_mean_size": 31.4, "mean_absolute_difference_in_changes_between_members_as_percent_of_their_mean_size": null}, "ωB97M-V against r²SCAN+rVV10": {"on_each_member's_sign": {"agree": 3, "disagree": 0}, "on_each_pair's_order": {"agree": 0, "disagree": 0, "too_close_to_tell": 3}, "mean_difference": -0.03, "mean_absolute_difference_as_percent_of_the_mean_size": 8.8, "mean_absolute_difference_in_changes_between_members_as_percent_of_their_mean_size": null}}}]}